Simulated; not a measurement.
{"formula": "La7Ru4C9", "space_group": "C2/m", "property": "orbital make-up of the electronic states", "method": {"name": "r²SCAN, with Löwdin's projections of the states", "program": "our DFT code", "known_error": "In our tests on 61 crystals, our DFT code and VASP agreed within 0.05 eV on a centre and 1 point on a share nine times in ten, but another choice of orbitals often changes a share by 10 to 60% of itself, and typically moves a centre by 0.1 eV, or by 0.3 for an early metal's d and 0.7 for a metal's p."}, "notes": ["Our DFT code projects the states on free atoms' orbitals, made orthogonal by Löwdin's method, and our own script averages over energy, so counts and shares are approximate.", "A shell's centre is the mean energy of the middle 80% of its filled states, over all its element's atoms, and its marks are the means around their 10% and 90% points. Its count includes its share of the bonds, so a formally empty shell has one too.", "Energies are from the Fermi level, and states are counted down to −12 eV, or −17 for La 5d and C 2p. A shell may have gaps between its marks, so its centre is a mean and needn't be a level. Weight in a distant band can pull a mark far out, and the centre too.", "Densities of states are of both spins, and are converged to about 5%, except beside narrow peaks and in dips. Those at the Fermi level are averaged over about 0.1 eV, so beside a steep edge they take in its tail.", "The rest of the states lies in shells that aren't named, such as most elements' outer s, or in no orbital, as between the atoms. Most metals' empty p shells aren't projected on, so their neighbours' counts and shares take in part of that weight.", "The d shell of La is wide enough to take in part of the neighbours' states, so its weight in the filled states and at the Fermi level can be too high.", "The f shell of La is empty in the free atom, so its count is mixed in from other states, and its weight in the filled states and at the Fermi level depends much on the projection."], "structure": {"cell": {"a": 11.988, "b": 5.425, "c": 11.946, "beta": 110.69}, "sites": [["La", "2a", 0, 0, 0], ["La", "4i", 0.1411, 0, 0.6181], ["La", "4i", 0.1443, 0, 0.3208], ["La", "4i", 0.3721, 0, 0.1558], ["Ru", "4i", 0.3595, 0, 0.859], ["Ru", "4i", 0.4355, 0, 0.5717], ["C", "2b", 0, 0.5, 0], ["C", "4i", 0.0814, 0, 0.8209], ["C", "4i", 0.1988, 0, 0.8578], ["C", "4i", 0.3926, 0, 0.3882], ["C", "4i", 0.3863, 0, 0.7102]], "relaxed_in": "r²SCAN", "starting_structure": "a guess, made by putting other elements into another crystal's structure, and relaxing or resizing it with learned potentials"}, "values": {"filled_shells": {"La 5d": {"electrons_per_atom": 2.0, "centre_eV": -2.7, "lower_mark_eV": -8.0, "upper_mark_eV": -0.5}, "La 4f": {"electrons_per_atom": 0.2, "centre_eV": -2.16, "lower_mark_eV": -5.8, "upper_mark_eV": -0.3}, "Ru 4d": {"electrons_per_atom": 7.0, "centre_eV": -3.3, "lower_mark_eV": -6.8, "upper_mark_eV": -1.3}, "C 2p": {"electrons_per_atom": 3.1, "centre_eV": -4.02, "lower_mark_eV": -7.1, "upper_mark_eV": -1.5}}, "states_at_the_fermi_level_per_eV_per_atom": 0.41, "mean_states_per_eV_per_atom_in_ranges_from_the_fermi_level": {"−1.5 to 0 eV": 0.4, "−0.3 to 0 eV": 0.44, "0 to 0.3 eV": 0.33, "0 to 1.5 eV": 0.6}, "shares_at_the_fermi_level_percent": {"La 5d": 42, "Ru 4d": 25, "C 2p": 17, "La 4f": 6, "the rest": 9}, "states_at_the_fermi_level_per_eV_per_atom_of_its_element": {"La 5d": 0.49, "La 4f": 0.074, "Ru 4d": 0.51, "C 2p": 0.16}}, "ground_state": {"method": "r²SCAN", "program": "our DFT code", "energy_above_hull_meV_per_atom": 0, "magnetic_order": "none"}, "notes_on_the_results": {"notes": ["Within 1.5 eV of the Fermi level the density of states, per eV and atom and averaged over about 0.1 eV, is highest (0.88) at the upper end of that range. Within 1.5 eV of the Fermi level it is lowest (0.21) at −0.40 eV."]}, "run_times": {"this_property": ["Our DFT code, r²SCAN single point with density of states (20 atoms, 8×8×8 k-mesh, 14×14×14 k-mesh for the density of states): 3.9 min on 16 vCPUs (AMD EPYC)."]}}